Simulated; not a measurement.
{"formula": "CaLa2Se4", "space_group": "P2/m", "property": "Bader charges", "method": {"name": "r²SCAN+rVV10, with Bader's analysis of the density", "program": "our DFT code", "known_error": "In our tests on over 100 crystals, our DFT code's and VASP's mean charges of an element differed by 0.01 e in the median, and by about 0.3 e at most, in perchlorates, where our DFT code's match a calculation with all the electrons."}, "notes": ["Sites are numbered by element in the order of the structure's list, and are given only where an element's atoms differ by 0.05 e or more.", "A Bader charge is not an oxidation state: in a salt it's usually smaller, and in an alloy it also counts how the atoms share the space.", "Our own script averages the atoms' charges, and gives any maximum of the density on a bond between two like atoms of a non-metal or metalloid to those atoms.", "The remaining notes are on the crystal's structure and ground state.", "The gap in r²SCAN+rVV10 is typically 20 to 30% too narrow, by our tests."], "caution": "The crystal's structure or ground state is in some doubt; see the notes after the results.", "values": {"mean_charges_e": {"Ca": 1.51, "La": 1.84, "Se": -1.3}, "charges_of_unlike_sites_e": {"Se1": -1.26, "Se2": -1.33}, "mean_basin_volumes_Å3": {"Ca": 14.4, "La": 22.0, "Se": 39.9}}, "structure": {"cell": {"a": 7.447, "b": 4.351, "c": 7.155, "beta": 108.93}, "sites": [["Ca", "1a", 0, 0, 0], ["La", "1f", 0, 0.5, 0.5], ["La", "1g", 0.5, 0, 0.5], ["Se", "2m", 0.24, 0, 0.7409], ["Se", "2n", 0.2513, 0.5, 0.2452]], "relaxed_in": "r²SCAN+rVV10", "starting_structure": "a guess, made by putting other elements into a structure that a learned potential had relaxed, and scaling its cell"}, "ground_state": {"method": "r²SCAN+rVV10", "program": "our DFT code", "energy_above_hull_meV_per_atom": 125, "magnetic_order": "none"}, "notes_on_the_results": {"notes": ["The remaining notes are on the crystal's structure and ground state.", "Another structure of this formula, one built by analogy with a form of SrLa₂Se₄, in space group I-42d, lies 119 meV per atom below the crystal."]}, "run_times": {"this_property": ["Our DFT code, r²SCAN+rVV10 single point with Bader charges (7 atoms, 180 k-points): 27 s on 4 vCPUs (AMD EPYC)."]}}